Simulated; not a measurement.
{"material": "P-4m2 AlInP₂(100) [zincblende (110)] on P6₃mc ZnS(10-10) [4H polytype]", "family": "junctions of semiconductors and insulators", "design": {"substrate": "ZnS P6_3mc", "film": "AlInP2", "fit": 1}, "method": "One abrupt interface between two stoichiometric slabs in vacuum, at 0 K, with the film strained to the substrate. Indices are on the axes of each space group's standard setting. Each crystal was relaxed beforehand in r²SCAN+rVV10 in VASP. The learned potential PET-MAD ranked its faces and endings, and with D3 chose the arrangement, and but for magnetic metals and some other magnets set the film's thinning and inner displacements and each slab's far face, which DFT holds as they are. r²SCAN+rVV10 in our DFT code (PAW, 480 eV, dipole correction) relaxed up to 6 Å on each side of the interface, and the same atoms of each slab alone, for up to three pairs of endings. The values are those of the pair with the highest work of separation less the cost of its two cuts, which is the potential's less what the bare slabs gain in DFT. Band edges are those of the unstrained bulk crystals in HSE06, plus any spin–orbit shift from r²SCAN in VASP, lined up by the atoms' potentials in each slab's middle, and followed to the interface along any field there.", "check_against_measurements": {"summary": "The valence offsets were compared with published measurements on 103 pairs, whatever face was measured, and the conduction offsets on 40, many of them derived from measured gaps. They were 0.91 and 0.93 eV off (root mean square). Half of the valence offsets were within 0.38 eV, but 19 missed by over 1 eV, and the worst by 3.9 eV. Sorted afterwards, those with a face that is said to be made neutral by a partly filled plane, or with a warning of a field, did no better than predicting no change, and those with a gap of over 6 eV were about 1.2 eV off. The work and the dipole are unchecked. About a fifth of the library was added after this comparison: most of its magnets, ordered alloys and semimetals, every crystal of over 24 atoms, and those with Pr, Nd or a noble gas.", "properties": {"valence offset": {"bar": "missed, with a mean error in a change of 0.92 eV, against a bar of 0.35 and 1.76 for predicting no change", "least_change_taken_as_resolved": "0.95 eV"}, "conduction offset": {"bar": "missed, with a mean error in a change of 0.70 eV, against a bar of 0.35 and 1.42 for predicting no change", "least_change_taken_as_resolved": "0.95 eV"}}}, "warnings": ["Under this face, AlInP₂'s ordered cell has planes with unlike shares of In and Al, where a random alloy's are alike. So its bare levels and the values belong to this ordering and ending, and needn't be the alloy's.", "AlInP₂ is a small ordered cell, which stands for a crystal whose mixed atoms are usually disordered. Its gap and band edges may differ from a random one's by a few tenths of an eV.", "Nothing tests how far the two crystals would react in time, or whether this interface could be grown. Other faces, endings or oxygen contents can give very different values."], "substrate": {"formula": "ZnS", "space_group": "P6_3mc", "lattice_lengths_A": [3.796, 3.796, 12.425], "face": "(10-10)", "cells_in_the_ending": 1, "outer_planes_before_relaxing": "ZnS, Zn₂S₂ at 1.1 Å, ZnS at 2.2 Å", "on_the_relaxed_bare_face": "each element's outermost atom lies at a depth of 0.0 Å for S and 0.7 Å for Zn", "hse06_gap_eV": 3.44, "r2scan_rvv10_gap_without_spin_orbit_coupling_eV": 2.73, "spin_orbit_coupling_included": true, "bare_ionisation_energy_eV": 6.83, "bare_electron_affinity_eV": 3.39}, "film": {"formula": "AlInP2", "space_group": "P-4m2", "lattice_lengths_A": [4.0, 4.0, 5.688], "face": "(100)", "cells_in_the_ending": 1, "outer_planes_before_relaxing": "AlP, InP at 2.0 Å", "on_the_relaxed_bare_face": "each element's outermost atom lies at a depth of 0.0 Å for P, 0.7 Å for Al and 2.1 Å for In", "note": "The lattice lengths are the unstrained crystal's, and the bare levels the strained film's.", "hse06_gap_eV": 2.19, "r2scan_rvv10_gap_without_spin_orbit_coupling_eV": 1.84, "spin_orbit_coupling_included": true, "bare_ionisation_energy_eV": 6.03, "bare_electron_affinity_eV": 3.84}, "fit": "6 cells of AlInP₂(100) on 3 of ZnS(10-10), with [001] along [1-210], in 141.5 Å² and 264 atoms; the film is strained by +3.5% and +0.1% in the plane and −0.7% along its normal", "values": {"valence_offset_eV": 0.46, "conduction_offset_eV": -0.79, "work_of_separation_J_per_m2": 0.65, "shortest_distance_across_A": 2.32, "interface_dipole_eV": -0.34, "alignment": "straddling (type I), with the lower conduction edge in AlInP₂ and the higher valence edge in AlInP₂"}, "standard_errors": {}, "definitions": {"valence_offset_eV": "The film's valence edge less the substrate's.", "conduction_offset_eV": "The film's conduction edge less the substrate's.", "work_of_separation_J_per_m2": "The energy to part the interface into two relaxed slabs, with the film still strained.", "shortest_distance_across_A": "The shortest distance between an atom of the substrate and one of the film.", "interface_dipole_eV": "How far joining raises the film's levels against the substrate's, from where a common vacuum level puts them."}, "search": ["the learned potential PET-MAD, with D3's dispersion, relaxed 32 placings of 2 pairs of endings, and has a work of separation of 0.70 J/m² for this one", "ZnS ends, before relaxing and in one cell of its face, in ZnS, Zn₂S₂ at 1.1 Å, ZnS at 2.2 Å", "AlInP₂ ends, before relaxing and in one cell of its face, in AlP, InP at 2.0 Å", "this ZnS is the 4H polytype, with four planes of anions to a repeat", "AlInP₂'s indices are on its ordered cell's axes, and its (100) is the (110) face of its parent zincblende"], "other_endings": ["in the same DFT with AlInP₂ ending in InP, AlP at 2.0 Å, which ranks 0.08 J/m² behind: valence offset +0.34 eV, conduction offset −0.91 eV, dipole −0.65 eV and work of separation 0.56 J/m², with a bare ionisation energy of 5.84 eV for AlInP₂ and P–Zn nearest across (its joined cell's furthest atom, of Zn, moved 1.17 Å)"], "bonding": "shortest distance across 2.32 Å (Al–S, the film's atom first); contacts within 1.17 times their covalent radii and 0.7 Å of both atoms' shortest: Al–S 2.8 per nm² at 2.32–2.60 Å, P–Zn 3.5 per nm² at 2.35–2.47 Å", "structure": {"cell_A": [[11.388, 0.0, 0.0], [0.0, 12.425, 0.0], [0.0, 0.0, 51.84]], "symbols": "Zn S Zn Zn S S Zn S Zn S Zn Zn S S Zn S Zn S Zn Zn S S Zn S Zn S Zn Zn S S Zn S Zn S Zn Zn S S Zn S Zn S Zn Zn S S Zn S Zn S Zn Zn S S Zn S Zn S Zn Zn S S Zn S Zn S Zn Zn S S Zn S Zn S Zn Zn S S Zn S Zn S Zn Zn S S Zn S Zn S Zn Zn S S Zn S Zn S Zn Zn S S Zn S Zn S Zn Zn S S Zn S Zn S Zn Zn S S Zn S Zn S Zn Zn S S Zn S Zn S Zn Zn S S Zn S Zn S Zn Zn S S Zn S In P Al P In P Al P In P Al P In P Al P In P Al P In P Al P In P Al P In P Al P In P Al P In P Al P In P Al P In P Al P In P Al P In P Al P In P Al P In P Al P In P Al P In P Al P In P Al P In P Al P In P Al P In P Al P In P Al P In P Al P In P Al P In P Al P In P Al P In P Al P In P Al P In P Al P", "substrate_atoms": 144, "positions_from_the_learned_potential_A": [[11.39, 2.66, 7.39], [11.38, 0.62, 6.71], [1.89, 12.23, 7.77], [1.89, 6.01, 8.51], [1.9, 9.95, 7.84], [1.9, 3.84, 7.94], [3.79, 9.54, 8.98], [3.79, 7.03, 9.09], [1.9, 2.98, 10.22], [1.9, 0.69, 10.09], [11.39, 12.41, 11.24], [0.0, 6.2, 11.3], [11.39, 10.08, 11.26], [11.39, 3.87, 11.23], [1.9, 9.32, 12.34], [1.9, 6.99, 12.34], [0.0, 3.11, 13.44], [0.0, 0.78, 13.44], [1.9, 12.42, 14.54], [1.9, 6.21, 14.54], [1.9, 10.1, 14.54], [1.9, 3.89, 14.54], [3.8, 9.32, 15.63], [3.8, 6.99, 15.63], [1.9, 3.11, 16.73], [1.9, 0.78, 16.73], [0.0, 12.42, 17.82], [0.0, 6.21, 17.82], [0.0, 10.1, 17.82], [0.0, 3.89, 17.82], [1.9, 9.32, 18.92], [1.9, 6.99, 18.92], [0.0, 3.11, 20.01], [0.0, 0.78, 20.01], [1.9, 12.42, 21.03], [1.92, 6.16, 21.06], [1.85, 10.09, 21.11], [1.89, 3.85, 21.26], [3.8, 9.32, 22.03], [3.83, 6.99, 22.13], [1.83, 3.14, 23.52], [1.91, 0.84, 23.23], [0.01, 12.3, 23.88], [11.37, 5.92, 24.32], [0.05, 10.11, 24.46], [11.18, 3.67, 24.84], [1.99, 9.24, 25.39], [1.96, 6.66, 25.41], [3.8, 2.66, 7.39], [3.79, 0.62, 6.71], [5.69, 12.23, 7.77], [5.69, 6.01, 8.51], [5.69, 9.95, 7.84], [5.69, 3.84, 7.94], [7.59, 9.54, 8.98], [7.59, 7.03, 9.09], [5.69, 2.98, 10.22], [5.69, 0.69, 10.09], [3.79, 12.41, 11.24], [3.8, 6.2, 11.3], [3.8, 10.08, 11.26], [3.8, 3.87, 11.23], [5.69, 9.32, 12.34], [5.69, 6.99, 12.34], [3.8, 3.11, 13.44], [3.8, 0.78, 13.44], [5.69, 12.42, 14.54], [5.69, 6.21, 14.54], [5.69, 10.1, 14.54], [5.69, 3.89, 14.54], [7.59, 9.32, 15.63], [7.59, 6.99, 15.63], [5.69, 3.11, 16.73], [5.69, 0.78, 16.73], [3.8, 12.42, 17.82], [3.8, 6.21, 17.82], [3.8, 10.1, 17.82], [3.8, 3.89, 17.82], [5.69, 9.32, 18.92], [5.69, 6.99, 18.92], [3.8, 3.11, 20.01], [3.8, 0.78, 20.01], [5.7, 0.04, 21.19], [5.82, 6.24, 21.1], [5.7, 10.14, 21.05], [5.68, 3.9, 21.09], [7.59, 9.24, 22.01], [7.58, 6.98, 22.34], [5.74, 3.09, 23.23], [5.64, 0.79, 23.47], [3.66, 0.13, 24.57], [3.94, 6.14, 24.23], [3.76, 10.2, 24.18], [3.9, 3.82, 24.55], [5.75, 9.29, 24.79], [5.61, 7.17, 25.55], [7.59, 2.66, 7.39], [7.59, 0.62, 6.71], [9.48, 12.23, 7.77], [9.48, 6.01, 8.51], [9.49, 9.95, 7.84], [9.49, 3.84, 7.94], [11.39, 9.54, 8.98], [11.38, 7.03, 9.09], [9.49, 2.98, 10.22], [9.49, 0.69, 10.09], [7.59, 12.41, 11.24], [7.59, 6.2, 11.3], [7.59, 10.08, 11.26], [7.59, 3.87, 11.23], [9.49, 9.32, 12.34], [9.49, 6.99, 12.34], [7.59, 3.11, 13.44], [7.59, 0.78, 13.44], [9.49, 12.42, 14.54], [9.49, 6.21, 14.54], [9.49, 10.1, 14.54], [9.49, 3.89, 14.54], [11.39, 9.32, 15.63], [11.39, 6.99, 15.63], [9.49, 3.11, 16.73], [9.49, 0.78, 16.73], [7.59, 12.42, 17.82], [7.59, 6.21, 17.82], [7.59, 10.1, 17.82], [7.59, 3.89, 17.82], [9.49, 9.32, 18.92], [9.49, 6.99, 18.92], [7.59, 3.11, 20.01], [7.59, 0.78, 20.01], [9.48, 12.4, 21.05], [9.41, 6.25, 21.13], [9.55, 10.08, 21.11], [9.5, 3.91, 21.12], [0.01, 9.22, 22.22], [0.05, 6.89, 22.21], [9.42, 3.16, 23.3], [9.47, 0.81, 23.24], [7.64, 0.36, 24.68], [7.68, 5.84, 25.27], [7.53, 10.42, 24.07], [7.53, 3.73, 24.43], [9.28, 9.49, 25.12], [9.67, 7.22, 25.13], [6.58, 9.48, 44.58], [10.99, 11.55, 45.13], [9.83, 11.55, 43.07], [8.57, 9.48, 43.04], [6.98, 9.48, 41.01], [11.15, 11.55, 41.05], [9.85, 11.55, 39.05], [8.59, 9.47, 39.05], [7.0, 9.48, 37.07], [11.18, 11.56, 37.07], [9.85, 11.55, 35.08], [8.59, 9.47, 35.08], [7.0, 9.48, 33.1], [11.18, 11.56, 33.1], [9.85, 11.61, 31.15], [8.62, 9.52, 31.15], [6.94, 9.5, 29.28], [11.3, 11.59, 29.22], [9.57, 11.53, 27.7], [8.57, 9.48, 27.35], [0.89, 9.48, 44.58], [5.3, 11.55, 45.13], [4.13, 11.55, 43.07], [2.87, 9.48, 43.04], [1.29, 9.48, 41.01], [5.45, 11.55, 41.05], [4.16, 11.55, 39.05], [2.89, 9.47, 39.05], [1.3, 9.48, 37.07], [5.48, 11.56, 37.07], [4.16, 11.55, 35.08], [2.89, 9.47, 35.08], [1.3, 9.48, 33.1], [5.48, 11.56, 33.1], [4.15, 11.59, 31.17], [2.92, 9.5, 31.16], [1.28, 9.43, 29.26], [5.6, 11.65, 29.26], [3.94, 11.66, 27.69], [3.0, 9.52, 27.4], [6.58, 1.2, 44.58], [10.99, 3.26, 45.13], [9.83, 3.27, 43.07], [8.57, 1.19, 43.04], [6.98, 1.2, 41.01], [11.15, 3.27, 41.05], [9.85, 3.26, 39.05], [8.59, 1.19, 39.05], [7.0, 1.2, 37.07], [11.18, 3.27, 37.07], [9.85, 3.26, 35.08], [8.59, 1.19, 35.08], [7.0, 1.2, 33.1], [11.18, 3.27, 33.1], [9.89, 3.24, 31.07], [8.54, 1.24, 31.01], [7.04, 1.33, 28.92], [11.2, 3.2, 28.96], [9.84, 3.26, 26.96], [8.58, 1.07, 26.8], [0.89, 1.2, 44.58], [5.3, 3.26, 45.13], [4.13, 3.27, 43.07], [2.87, 1.19, 43.04], [1.29, 1.2, 41.01], [5.45, 3.27, 41.05], [4.16, 3.26, 39.05], [2.89, 1.19, 39.05], [1.3, 1.2, 37.07], [5.48, 3.27, 37.07], [4.16, 3.26, 35.08], [2.89, 1.19, 35.08], [1.3, 1.2, 33.1], [5.48, 3.27, 33.1], [4.16, 3.25, 31.06], [2.88, 1.21, 31.05], [1.4, 1.21, 28.98], [5.32, 3.28, 28.89], [3.87, 3.38, 26.88], [2.93, 1.1, 26.75], [6.58, 5.34, 44.58], [10.99, 7.41, 45.13], [9.83, 7.41, 43.07], [8.57, 5.34, 43.04], [6.98, 5.34, 41.01], [11.15, 7.41, 41.05], [9.85, 7.41, 39.05], [8.59, 5.33, 39.05], [7.0, 5.34, 37.07], [11.18, 7.41, 37.07], [9.85, 7.41, 35.08], [8.59, 5.33, 35.08], [7.0, 5.34, 33.1], [11.18, 7.41, 33.1], [9.82, 7.41, 31.16], [8.62, 5.3, 31.15], [6.96, 5.2, 29.25], [11.18, 7.41, 29.2], [9.63, 7.32, 27.44], [8.55, 5.22, 27.36], [0.89, 5.34, 44.58], [5.3, 7.41, 45.13], [4.13, 7.41, 43.07], [2.87, 5.34, 43.04], [1.29, 5.34, 41.01], [5.45, 7.41, 41.05], [4.16, 7.41, 39.05], [2.89, 5.33, 39.05], [1.3, 5.34, 37.07], [5.48, 7.41, 37.07], [4.16, 7.41, 35.08], [2.89, 5.33, 35.08], [1.3, 5.34, 33.1], [5.48, 7.41, 33.1], [4.12, 7.4, 31.19], [2.88, 5.31, 31.07], [1.19, 5.33, 29.17], [5.61, 7.37, 29.35], [4.31, 7.48, 27.47], [2.78, 5.65, 27.2]], "relaxed_positions_A": [[11.39, 2.66, 7.39], [11.38, 0.62, 6.71], [1.89, 12.23, 7.77], [1.89, 6.01, 8.51], [1.9, 9.95, 7.84], [1.9, 3.84, 7.94], [3.79, 9.54, 8.98], [3.79, 7.03, 9.09], [1.9, 2.98, 10.22], [1.9, 0.69, 10.09], [11.39, 12.41, 11.24], [0.0, 6.2, 11.3], [11.39, 10.08, 11.26], [11.39, 3.87, 11.23], [1.9, 9.32, 12.34], [1.9, 6.99, 12.34], [0.0, 3.11, 13.44], [0.0, 0.78, 13.44], [1.9, 12.42, 14.54], [1.9, 6.21, 14.54], [1.9, 10.1, 14.54], [1.9, 3.89, 14.54], [3.8, 9.32, 15.63], [3.8, 6.99, 15.63], [1.9, 3.11, 16.73], [1.9, 0.78, 16.73], [0.0, 12.42, 17.82], [0.0, 6.21, 17.82], [0.0, 10.1, 17.82], [0.0, 3.89, 17.82], [1.9, 9.32, 18.92], [1.9, 6.99, 18.92], [0.0, 3.11, 20.01], [0.0, 0.78, 20.01], [1.91, 12.43, 21.06], [1.91, 6.18, 21.09], [1.84, 10.1, 21.11], [1.88, 3.86, 21.25], [3.78, 9.3, 22.05], [3.83, 6.98, 22.13], [1.87, 3.18, 23.54], [1.89, 0.86, 23.25], [-0.04, 12.37, 23.87], [11.42, 6.04, 24.27], [-0.03, 10.22, 24.48], [11.22, 3.73, 24.83], [1.97, 9.31, 25.28], [1.83, 7.07, 25.14], [3.8, 2.66, 7.39], [3.79, 0.62, 6.71], [5.69, 12.23, 7.77], [5.69, 6.01, 8.51], [5.69, 9.95, 7.84], [5.69, 3.84, 7.94], [7.59, 9.54, 8.98], [7.59, 7.03, 9.09], [5.69, 2.98, 10.22], [5.69, 0.69, 10.09], [3.79, 12.41, 11.24], [3.8, 6.2, 11.3], [3.8, 10.08, 11.26], [3.8, 3.87, 11.23], [5.69, 9.32, 12.34], [5.69, 6.99, 12.34], [3.8, 3.11, 13.44], [3.8, 0.78, 13.44], [5.69, 12.42, 14.54], [5.69, 6.21, 14.54], [5.69, 10.1, 14.54], [5.69, 3.89, 14.54], [7.59, 9.32, 15.63], [7.59, 6.99, 15.63], [5.69, 3.11, 16.73], [5.69, 0.78, 16.73], [3.8, 12.42, 17.82], [3.8, 6.21, 17.82], [3.8, 10.1, 17.82], [3.8, 3.89, 17.82], [5.69, 9.32, 18.92], [5.69, 6.99, 18.92], [3.8, 3.11, 20.01], [3.8, 0.78, 20.01], [5.7, 0.05, 21.22], [5.79, 6.24, 21.12], [5.68, 10.15, 21.04], [5.69, 3.9, 21.07], [7.58, 9.26, 22.03], [7.56, 7.0, 22.32], [5.69, 3.14, 23.24], [5.67, 0.82, 23.47], [3.68, 0.16, 24.54], [3.73, 6.14, 24.3], [3.79, 10.26, 24.18], [3.9, 3.8, 24.57], [5.7, 9.21, 24.82], [5.6, 7.07, 25.54], [7.59, 2.66, 7.39], [7.59, 0.62, 6.71], [9.48, 12.23, 7.77], [9.48, 6.01, 8.51], [9.49, 9.95, 7.84], [9.49, 3.84, 7.94], [11.39, 9.54, 8.98], [11.38, 7.03, 9.09], [9.49, 2.98, 10.22], [9.49, 0.69, 10.09], [7.59, 12.41, 11.24], [7.59, 6.2, 11.3], [7.59, 10.08, 11.26], [7.59, 3.87, 11.23], [9.49, 9.32, 12.34], [9.49, 6.99, 12.34], [7.59, 3.11, 13.44], [7.59, 0.78, 13.44], [9.49, 12.42, 14.54], [9.49, 6.21, 14.54], [9.49, 10.1, 14.54], [9.49, 3.89, 14.54], [11.39, 9.32, 15.63], [11.39, 6.99, 15.63], [9.49, 3.11, 16.73], [9.49, 0.78, 16.73], [7.59, 12.42, 17.82], [7.59, 6.21, 17.82], [7.59, 10.1, 17.82], [7.59, 3.89, 17.82], [9.49, 9.32, 18.92], [9.49, 6.99, 18.92], [7.59, 3.11, 20.01], [7.59, 0.78, 20.01], [9.47, 12.41, 21.07], [9.37, 6.25, 21.12], [9.53, 10.1, 21.11], [9.5, 3.92, 21.11], [-0.01, 9.24, 22.26], [-0.02, 6.93, 22.11], [9.43, 3.25, 23.32], [9.44, 0.88, 23.22], [7.67, 0.34, 24.67], [7.64, 5.78, 25.37], [7.48, 10.39, 24.14], [7.52, 3.71, 24.45], [9.24, 9.42, 25.13], [9.6, 7.16, 25.11], [6.75, 9.29, 44.65], [11.16, 11.36, 45.2], [9.99, 11.36, 43.14], [8.73, 9.29, 43.11], [7.15, 9.29, 41.08], [11.32, 11.36, 41.12], [10.02, 11.36, 39.12], [8.76, 9.29, 39.12], [7.17, 9.29, 37.14], [11.34, 11.37, 37.14], [10.02, 11.36, 35.15], [8.76, 9.29, 35.15], [7.17, 9.29, 33.17], [11.34, 11.37, 33.17], [10.02, 11.4, 31.2], [8.76, 9.31, 31.19], [7.06, 9.27, 29.29], [11.46, 11.44, 29.27], [9.75, 11.44, 27.71], [8.77, 9.38, 27.43], [1.05, 9.29, 44.65], [5.46, 11.36, 45.2], [4.3, 11.36, 43.14], [3.04, 9.29, 43.11], [1.46, 9.29, 41.08], [5.62, 11.36, 41.12], [4.32, 11.36, 39.12], [3.06, 9.29, 39.12], [1.47, 9.29, 37.14], [5.65, 11.37, 37.14], [4.32, 11.36, 35.15], [3.06, 9.29, 35.15], [1.47, 9.29, 33.17], [5.65, 11.37, 33.17], [4.31, 11.41, 31.22], [3.06, 9.32, 31.21], [1.43, 9.26, 29.25], [5.76, 11.45, 29.32], [4.09, 11.39, 27.76], [3.08, 9.33, 27.34], [6.75, 1.01, 44.65], [11.16, 3.08, 45.2], [9.99, 3.08, 43.14], [8.73, 1.01, 43.11], [7.15, 1.01, 41.08], [11.32, 3.08, 41.12], [10.02, 3.08, 39.12], [8.76, 1.0, 39.12], [7.17, 1.01, 37.14], [11.34, 3.08, 37.14], [10.02, 3.08, 35.15], [8.76, 1.0, 35.15], [7.17, 1.01, 33.17], [11.34, 3.08, 33.17], [10.04, 3.06, 31.13], [8.74, 1.02, 31.12], [7.25, 1.12, 29.01], [11.3, 3.06, 29.02], [9.98, 3.2, 26.97], [8.74, 0.97, 26.81], [1.05, 1.01, 44.65], [5.46, 3.08, 45.2], [4.3, 3.08, 43.14], [3.04, 1.01, 43.11], [1.46, 1.01, 41.08], [5.62, 3.08, 41.12], [4.32, 3.08, 39.12], [3.06, 1.0, 39.12], [1.47, 1.01, 37.14], [5.65, 3.08, 37.14], [4.32, 3.08, 35.15], [3.06, 1.0, 35.15], [1.47, 1.01, 33.17], [5.65, 3.08, 33.17], [4.34, 3.07, 31.13], [3.03, 1.03, 31.11], [1.54, 1.09, 29.0], [5.58, 3.04, 29.04], [4.06, 3.18, 27.09], [3.18, 0.92, 26.84], [6.75, 5.15, 44.65], [11.16, 7.22, 45.2], [9.99, 7.22, 43.14], [8.73, 5.15, 43.11], [7.15, 5.15, 41.08], [11.32, 7.22, 41.12], [10.02, 7.22, 39.12], [8.76, 5.15, 39.12], [7.17, 5.15, 37.14], [11.34, 7.23, 37.14], [10.02, 7.22, 35.15], [8.76, 5.15, 35.15], [7.17, 5.15, 33.17], [11.34, 7.23, 33.17], [10.0, 7.22, 31.19], [8.76, 5.13, 31.21], [7.08, 5.07, 29.3], [11.35, 7.2, 29.22], [9.8, 7.19, 27.43], [8.66, 5.12, 27.4], [1.05, 5.15, 44.65], [5.46, 7.22, 45.2], [4.3, 7.22, 43.14], [3.04, 5.15, 43.11], [1.46, 5.15, 41.08], [5.62, 7.22, 41.12], [4.32, 7.22, 39.12], [3.06, 5.15, 39.12], [1.47, 5.15, 37.14], [5.65, 7.23, 37.14], [4.32, 7.22, 35.15], [3.06, 5.15, 35.15], [1.47, 5.15, 33.17], [5.65, 7.23, 33.17], [4.28, 7.21, 31.23], [3.05, 5.13, 31.22], [1.44, 5.12, 29.24], [5.64, 7.19, 29.3], [4.2, 7.12, 27.43], [2.91, 5.16, 27.28]], "largest_force_eV_per_A": 0.051}, "run_times": ["structure search with the learned potential PET-MAD and D3 (264 atoms): 617 s on 16 vCPUs (AMD EPYC).", "r²SCAN+rVV10 potentials and edges of a bulk crystal in our DFT code, 2 runs (4 to 8 atoms): 5 to 7 s each on 16 vCPUs (AMD EPYC).", "HSE06 band edges of a bulk crystal in our DFT code, 2 runs (4 to 8 atoms): 7 to 20 s each on 16 vCPUs (AMD EPYC, Intel Xeon).", "r²SCAN+rVV10 relaxation of a slab in our DFT code, 5 runs (120 to 264 atoms): 112 to 4,003 s each on 16 vCPUs (AMD EPYC, Intel Xeon).", "r²SCAN+rVV10 single point of a slab in our DFT code, 5 runs (120 to 264 atoms): 42 to 378 s each on 16 vCPUs (AMD EPYC, Intel Xeon)."]}